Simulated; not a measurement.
{"film": "amorphous In–Ga–Zn oxide (In:Ga:Zn = 2:1:1)", "defect": "an oxygen vacancy", "series": "Oxygen vacancies in amorphous In–Ga–Zn oxide (In:Ga:Zn = 2:1:1), from site to site", "method": "Plane-wave PAW DFT in our DFT code, at the one k-point (¼, ¼, ¼) and at the film's own fixed lattice. r²SCAN found the structures, with the middle of a smooth cutoff at 330 eV in the searches and then at 540 eV. HSE06, DD-PBE0 and HISS are single points at those structures, at 510 eV. DD-PBE0 has 1/ε∞ = 0.267 of exact exchange, by the film's calculated ε∞, and HISS is a double range-separated hybrid. An even number of electrons was relaxed without spin, and then tested for a lower magnetic state in r²SCAN, but in the hybrids only at saddles with a narrow gap. \"HSE06, relaxed\" is no single point, but has each structure converged again in HSE06. At each charge DFT relaxed starting structures about the site, and for a full shell that stayed there a learned potential proposed more. The lowest form at the site was taken, which needn't be the lowest in the cell. Where hops were searched, it then settled, step by step, into any lower minimum that it reaches with its electrons kept, either over less than 0.2 eV or, if that minimum is no hop away, by a way no higher than its lowest hop. Values are for the settled form unless they say otherwise. A vacancy lies at that O site of the perfect film which is left over when all O are matched to those by the least movement, so it can move while trapped electrons stay on some of the same metals. An ionised one often settles at another site, and its main level then includes that move. Annealing, which wasn't done, would let an ionised one find lower sites and the glass close up further about it, and so raise its levels. A hop moves an O or H by over 1.5 Å to another site, or changes what an H is bonded to. It keeps any trapped electrons at every minimum and saddle on its way, and in r²SCAN has a barrier back of at least 0.15 eV. Its barrier is r²SCAN's highest saddle over the start, with no zero-point energy or correction for images. Where it has several, those within 0.1 eV of that one were tested too, and some lower ones, as where its prefactor is large. Its rate adds the waiting time over any of them that lengthens the wait by a quarter or more in some method. An untested one may still be the slowest. A rate is along that one way, and counts no time in any minimum but the start. A hop's end may fall further. A single hop may be undone, so these aren't the activation energies of diffusion. Climbing-image nudged elastic bands (NEBs) ran towards the likeliest neighbouring minima. A saddle was sought at each hump, and any that converged was relaxed down both sides, until saddles, or NEBs with no hump, joined the two ends, or a few rounds had run. The lowest hops found are given, with each sort of end in turn. Rates are from harmonic transition-state theory with quantum modes and no thermal expansion, times Skodje and Truhlar's tunnelling factor for a parabolic barrier. A prefactor is one saddle's rate divided by exp(−barrier/kT), so it includes the zero-point energy, which the barrier leaves out. Every method's rate has r²SCAN's prefactor, in which any other mode within 15 cm⁻¹ of zero counts as 15. The modes are the whole cell's, at the lower cutoff. Structures and charges are r²SCAN's. In, Ga and Zn count as bonded to O within 2.65, 2.35 and 2.5 Å, and to H within 2.45, 2.2 and 2.25. A bond to O is broken or made if it passes that by 0.15 Å on both sides. Coordinates are in Å from the O, the vacant site, the H or the middle of two H.", "film's_making": "The film is modelled by 8 cubic, periodic and stoichiometric cells of 171 atoms, with no surface and no hydrogen of their own. A learned potential cooled each from a melt, at 10 K/ps from 1,900 to 700 K, at no pressure. r²SCAN relaxed the cells to zero pressure, though a cube keeps a shear stress of about 1 GPa, and aged them: it put a vacancy (neutral, and +2) or a proton at each O, or a hydride beside each metal atom, relaxed, undid that and relaxed again, and kept any form that was over 0.04 eV lower with no O–O or metal–metal bond. A wider search can still find lower ones. A sputtered or ALD film isn't made so, and its structure may differ.", "known_errors": "At 34 sites r²SCAN's search was repeated with twice the effort and another seed. Of their 50 lowest barriers, 37 stayed within 0.05 eV. The rest moved by a median of 24%, and three several-fold, mostly as the defect began in another form. At the full cutoff and with opposite finite differences, 12 hops' r²SCAN prefactors moved by 0.08 of a decade (root mean square; 20%), but the harmonic approximation itself wasn't tested. Converged again in cells eight times as large, in r²SCAN at the lower cutoff, 61 barriers moved by 0.10 eV (root mean square; 12% of their mean), and most where the defect rearranges the film widely. Nine more had saddles whose filled level lay over r²SCAN's conduction edge or within 0.3 eV of it, and at least four of those ionised. Even with their electrons kept at the defect, the nine fell by 25% on average (17% in HSE06 at those structures), and two by over 75%. At the same structures, 31 r²SCAN barriers differed in VASP by 0.05 eV (root mean square; 6%). Against the RPA at the same structures, 36 barriers of defects with H were on average 12% lower in r²SCAN, and 7 to 8% in HSE06 and DD-PBE0, while HISS's scattered by 12%. For 24 of bare vacancies, the root mean square difference was 5% in HSE06 and DD-PBE0, 10% in r²SCAN and 14% in HISS. ", "lab_check": "We found no measured barrier or rate that is known to be this defect's, so these values are unchecked. Models of films' anneals and transistors' drift that were built on like calculations have missed their tests against measurements.", "cell": {"atoms": "In36 Ga18 Zn18 O99", "side_Å": 13.0, "film's_density_g/cm³": 6.1}, "site": "cell 3, site 115 (In3Zn), an O that was chosen at random, apart from its cell's others", "charges": [{"charge": "+2", "start": {"vacant_O_site_in_the_perfect_film": {"its_metals_(and_how_many_O_each_has)": "Zn at 1.97 Å (4 O), In at 2.16 Å (5 O), In at 2.18 Å (6 O), In at 2.26 Å (6 O)", "Bader_charge_e": -1.31, "electron's_potential_energy_over_the_mean_at_O_eV": 0.05}}, "search": "12 relaxations at neighbouring places, 23 NEBs and 23 saddles", "hops": [{"hop": "the vacancy moves", "saddles_on_the_way": 2, "film's_change": {"furthest_move": "O by 2.59 Å", "move_over_0.5_Å": "2 O and 1 Zn", "bonds_broken": "2 In–O, 1 Ga–O and 1 Zn–O", "bonds_made": "3 In–O and 1 Zn–O"}, "saddle": {"its_unstable_mode_moves_most": "O", "moving_O's_metals": "In at 1.98 Å (4 O), In at 2.04 Å (5 O), In at 2.20 Å (7 O)", "atoms_within_3.5_Å_of_the_moving_O_xyz": "O 0.00 0.00 0.00; In -0.27 0.01 1.96; In 0.97 1.07 -1.44; In -1.53 -1.30 -0.88; O -0.51 -0.29 -2.52; O -1.86 -1.28 1.45; O -0.05 -2.81 -0.67; Ga 1.74 -2.48 -0.24; O 2.81 1.06 -0.48; O -1.78 1.40 2.48; O 2.94 -1.48 0.80; O -0.15 2.53 -2.28; O 1.34 0.36 3.14", "imaginary_wavenumber_cm⁻¹": 78}, "end": {"metals_about_the_emptied_site": "In3Ga"}, "end_over_the_start_eV": {"r²SCAN": -0.44, "HSE06": -0.43, "DD-PBE0": -0.42, "HISS": -0.41, "HSE06, relaxed": -0.42}, "barrier_eV": {"r²SCAN": 0.24, "HSE06": 0.17, "DD-PBE0": 0.16, "HISS": 0.07, "HSE06, relaxed": 0.18}, "barrier's_range_across_methods": {"eV": 0.16, "percent_of_their_mean": 97}, "zero-point_change_eV": 0.01, "other_saddles_that_slow_it": [{"over_r²SCAN's_highest_eV": {"r²SCAN": -0.21, "HSE06": -0.17, "DD-PBE0": -0.16, "HISS": -0.11}, "imaginary_wavenumber_cm⁻¹": 44, "zero-point_change_eV": 0.0, "prefactor_THz": {"100 °C": 1.3, "250 °C": 1.3, "400 °C": 1.4}}], "rates": {"100 °C": {"prefactor_THz": 2.5, "log10_of_the_rate_per_second": {"r²SCAN": 9.2, "HSE06": 10.1, "DD-PBE0": 10.2, "HISS": 11.4, "HSE06, relaxed": 9.9}, "range_in_decades": 2.2}, "250 °C": {"prefactor_THz": 2.8, "log10_of_the_rate_per_second": {"r²SCAN": 10.2, "HSE06": 10.8, "DD-PBE0": 10.8, "HSE06, relaxed": 10.7}, "range_in_decades": 0.7}, "400 °C": {"prefactor_THz": 2.9, "log10_of_the_rate_per_second": {"r²SCAN": 10.7, "HSE06": 11.1, "DD-PBE0": 11.2, "HSE06, relaxed": 11.1}, "range_in_decades": 0.5}}, "notes": ["No rate is given where the highest saddle counted, with its zero-point energy, is under 2kT, or where it would pass kT/h, as the theory then fails.", "Its rates count the other saddle given too, while the barrier and the prefactor beside them are those of r²SCAN's highest alone. A height over it is from single points at both saddles, as the search left them, with spin tested only at a narrow gap. Relaxed HSE06 takes HSE06's."]}, {"hop": "the vacancy moves", "saddles_on_the_way": 2, "film's_change": {"furthest_move": "O by 2.22 Å", "move_over_0.5_Å": "4 O", "bonds_broken": "3 In–O and 1 Zn–O", "bonds_made": "4 In–O and 1 Ga–O"}, "saddle": {"its_unstable_mode_moves_most": "O", "moving_O's_metals": "Zn at 1.88 Å (4 O), In at 2.04 Å (5 O), In at 2.26 Å (5 O)", "atoms_within_3.5_Å_of_the_moving_O_xyz": "O 0.00 0.00 0.00; Zn -1.50 -0.66 0.92; In 1.54 0.76 1.10; In 0.27 0.87 -2.07; O 1.92 1.59 -1.05; O 0.43 -1.05 -2.76; O -2.86 -0.94 -0.46; O -2.42 0.94 1.76; O 0.86 -0.01 3.09; O -1.28 -2.18 2.13; O -1.72 1.18 -2.56; In 1.36 -2.49 -1.71; In -1.56 2.81 1.27", "imaginary_wavenumber_cm⁻¹": 74}, "end": {"metals_about_the_emptied_site": "In2Zn"}, "end_over_the_start_eV": {"r²SCAN": -0.47, "HSE06": -0.47, "DD-PBE0": -0.47, "HISS": -0.5}, "barrier_eV": {"r²SCAN": 0.32, "HSE06": 0.28, "DD-PBE0": 0.29, "HISS": 0.26, "HSE06, relaxed": 0.3}, "barrier's_range_across_methods": {"eV": 0.06, "percent_of_their_mean": 21}, "zero-point_change_eV": 0.01, "rates": {"100 °C": {"prefactor_THz": 1.1, "log10_of_the_rate_per_second": {"r²SCAN": 7.7, "HSE06": 8.2, "DD-PBE0": 8.2, "HISS": 8.5, "HSE06, relaxed": 8.0}, "range_in_decades": 0.8}, "250 °C": {"prefactor_THz": 1.2, "log10_of_the_rate_per_second": {"r²SCAN": 8.9, "HSE06": 9.3, "DD-PBE0": 9.3, "HISS": 9.5, "HSE06, relaxed": 9.2}, "range_in_decades": 0.6}, "400 °C": {"prefactor_THz": 1.2, "log10_of_the_rate_per_second": {"r²SCAN": 9.6, "HSE06": 10.0, "DD-PBE0": 9.9, "HISS": 10.1, "HSE06, relaxed": 9.9}, "range_in_decades": 0.5}}, "notes": ["At the end, relaxing in HSE06 led to another structure, with a move of 0.5 Å, so that has no value."]}, {"hop": "the vacancy moves", "saddles_on_the_way": 3, "film's_change": {"furthest_move": "O by 2.74 Å", "move_over_0.5_Å": "4 O, 3 In and 1 Zn", "bonds_broken": "5 In–O and 2 Zn–O", "bonds_made": "7 In–O and 1 Zn–O"}, "saddle": {"its_unstable_mode_moves_most": "O", "moving_O's_metals": "Zn at 1.97 Å (4 O), In at 2.04 Å (5 O), In at 2.39 Å (6 O), In at 2.57 Å (5 O)", "atoms_within_3.5_Å_of_the_moving_O_xyz": "O 0.00 0.00 0.00; Zn -1.70 0.03 1.00; In 0.93 -1.54 -0.95; In 0.90 1.55 1.58; O -1.19 1.93 1.06; In -0.50 2.23 -1.17; O 1.35 2.47 -0.45; O 2.84 -1.58 -0.18; O 0.37 -3.23 0.28; O -0.66 -2.50 -2.07; O -1.78 -1.23 2.55; In -0.29 -2.66 2.11; O -3.41 0.00 0.11; O 2.65 0.50 2.23", "imaginary_wavenumber_cm⁻¹": 95}, "end": {"metals_about_the_emptied_site": "In3"}, "end_over_the_start_eV": {"r²SCAN": -0.52, "HSE06": -0.52, "DD-PBE0": -0.52, "HISS": -0.5, "HSE06, relaxed": -0.49}, "barrier_eV": {"r²SCAN": 0.37, "HSE06": 0.44, "DD-PBE0": 0.46, "HISS": 0.58, "HSE06, relaxed": 0.47}, "barrier's_range_across_methods": {"eV": 0.2, "percent_of_their_mean": 43}, "zero-point_change_eV": -0.03, "rates": {"100 °C": {"prefactor_THz": 8.4, "log10_of_the_rate_per_second": {"r²SCAN": 7.9, "HSE06": 6.9, "DD-PBE0": 6.7, "HISS": 5.2, "HSE06, relaxed": 6.6}, "range_in_decades": 2.7}, "250 °C": {"prefactor_THz": 7.5, "log10_of_the_rate_per_second": {"r²SCAN": 9.3, "HSE06": 8.6, "DD-PBE0": 8.4, "HISS": 7.3, "HSE06, relaxed": 8.4}, "range_in_decades": 1.9}, "400 °C": {"prefactor_THz": 7.2, "log10_of_the_rate_per_second": {"r²SCAN": 10.1, "HSE06": 9.5, "DD-PBE0": 9.4, "HISS": 8.6, "HSE06, relaxed": 9.4}, "range_in_decades": 1.5}}}]}, {"charge": "0", "start": {"vacant_O_site_in_the_perfect_film": {"its_metals_(and_how_many_O_each_has)": "Zn at 1.97 Å (4 O), In at 2.16 Å (5 O), In at 2.18 Å (6 O), In at 2.26 Å (6 O)", "Bader_charge_e": -1.31, "electron's_potential_energy_over_the_mean_at_O_eV": 0.05}, "trapped_electrons": {"of_the_highest_filled_level": "Zn with 3 O has 19% (and gains 0.49 e), In with 4 O has 11% (and gains 0.37 e), In with 5 O has 9% (and gains 0.28 e)", "closest_of_those_metals": "Zn–In at 2.64 Å, against 2.97 in the perfect film"}}, "search": "13 relaxations at neighbouring places, 12 NEBs and 14 saddles", "ionising": "It can give electrons to the conduction band. In r²SCAN the lowest such way found has its top 0.26 eV over the start. That is only an upper bound, and has no rate, since the band lies well over its true edge at this k-point. That way is lower than any hop that was found at this charge, so in r²SCAN it would probably ionise first.", "hops": [{"hop": "the vacancy moves", "saddles_on_the_way": 1, "film's_change": {"furthest_move": "O by 2.76 Å", "move_over_0.5_Å": "1 O and 1 In", "bonds_broken": "5 In–O", "bonds_made": "2 In–O and 1 Zn–O"}, "saddle": {"its_unstable_mode_moves_most": "O", "moving_O's_metals": "In at 2.03 Å (5 O), In at 2.03 Å (5 O)", "atoms_within_3.5_Å_of_the_moving_O_xyz": "O 0.00 0.00 0.00; In 1.81 0.26 0.88; In -1.38 -0.68 -1.33; O 0.83 1.55 2.20; In -1.02 2.37 1.42; O -1.62 -2.58 -0.18; O 0.13 -1.15 -2.86; In -2.38 -1.48 1.42; In 1.55 -2.18 -1.69; O 2.43 2.06 -0.03; O 0.98 -3.05 0.40; O -0.89 -1.43 2.81; O -0.73 3.21 -0.60; Zn 0.77 -2.41 2.33; O -2.17 0.76 -2.56; O 2.57 0.12 -2.32", "imaginary_wavenumber_cm⁻¹": 133}, "end": {"trapped_electrons": {"of_the_highest_filled_level": "In with 3 O has 24% (and gains 0.77 e), In with 5 O has 8% (and gains 0.25 e)", "closest_of_those_metals": "In–In at 2.95 Å, against 3.52 in the perfect film"}, "metals_about_the_emptied_site": "In3"}, "end_over_the_start_eV": {"r²SCAN": -0.9, "HSE06": -1.0, "DD-PBE0": -1.01, "HISS": -1.1, "HSE06, relaxed": -0.98}, "barrier_eV": {"r²SCAN": 0.78, "HSE06": 0.88, "DD-PBE0": 0.91, "HISS": 1.04, "HSE06, relaxed": 0.87}, "barrier's_range_across_methods": {"eV": 0.26, "percent_of_their_mean": 29}, "zero-point_change_eV": -0.04, "rates": {"100 °C": {"prefactor_THz": 25.0, "log10_of_the_rate_per_second": {"HSE06": 1.6, "DD-PBE0": 1.2, "HISS": -0.7, "HSE06, relaxed": 1.6}, "range_in_decades": 2.3}, "250 °C": {"prefactor_THz": 23.0, "log10_of_the_rate_per_second": {"HSE06": 4.9, "DD-PBE0": 4.6, "HISS": 3.3, "HSE06, relaxed": 5.0}, "range_in_decades": 1.6}, "400 °C": {"prefactor_THz": 22.0, "log10_of_the_rate_per_second": {"HSE06": 6.8, "DD-PBE0": 6.6, "HISS": 5.6, "HSE06, relaxed": 6.8}, "range_in_decades": 1.3}}, "notes": ["At the saddle, in r²SCAN, the highest filled level lies over the conduction edge or within 0.3 eV of it, so in a larger cell the band may take its electrons."]}]}], "note_on_the_runs": "A run of rough relaxations has up to four, with the time of all and the steps of the longest.", "run_times": ["rough r²SCAN relaxations of a search, in our DFT code, 7 runs (170 atoms): 51 to 542 s each on 8 vCPUs (AMD EPYC).", "rough r²SCAN bands, with their saddles and descents, in our DFT code, 35 runs (170 atoms): 112 to 1,593 s each on 8 vCPUs (AMD EPYC, Intel Xeon).", "r²SCAN saddle search and single point, in our DFT code, 5 runs (170 atoms): 277 to 459 s each on 8 vCPUs (AMD EPYC).", "single points in HSE06, DD-PBE0, HISS, with the search for lower states, in our DFT code, 7 runs (170 atoms): 37 to 96 s each on one H200.", "HSE06 saddle search and single point, in our DFT code, 4 runs (170 atoms): 29 to 50 s each on one H200.", "r²SCAN relaxation and single point, in our DFT code, 4 runs (170 atoms): 237 to 322 s each on 8 vCPUs (AMD EPYC).", "single points in HSE06, DD-PBE0, HISS, with the search for lower states, in our DFT code (170 atoms): 62 s on one H100.", "HSE06 relaxation and single point, in our DFT code, 4 runs (170 atoms): 20 to 29 s each on one H200.", "the whole cell's rough r²SCAN force constants, by finite differences, in our DFT code, 6 runs (170 atoms): 176 to 203 s each on one H200.", "the whole cell's rough r²SCAN force constants, by finite differences, in our DFT code, 2 runs (170 atoms): 185 to 188 s each on one H100.", "single points in r²SCAN, HSE06, DD-PBE0, HISS, with the search for lower states, in our DFT code, 4 runs (170 atoms): 41 to 58 s each on one H100."]}